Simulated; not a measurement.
{"formula": "La2W2C3", "space_group": "P2_1/c", "property": "Bader charges", "method": {"name": "r²SCAN, with Bader's analysis of the density", "program": "our DFT code", "known_error": "In our tests on over 100 crystals, our DFT code's and VASP's mean charges of an element differed by 0.01 e in the median, and by about 0.3 e at most, in perchlorates, where our DFT code's match a calculation with all the electrons."}, "notes": ["Sites are numbered by element in the order of the structure's list, and are given only where an element's atoms differ by 0.05 e or more.", "A Bader charge is not an oxidation state: in a salt it's usually smaller, and in an alloy it also counts how the atoms share the space.", "Our own script averages the atoms' charges, and gives any maximum of the density on a bond between two like atoms of a non-metal or metalloid to those atoms.", "Electrons between the atoms, as in an electride, count as an atom's unless the density has a maximum there.", "The values leave out spin–orbit coupling."], "structure": {"cell": {"a": 5.991, "b": 6.784, "c": 12.257, "beta": 112.89}, "sites": [["La", "4e", 0.1547, 0.2065, 0.0934], ["La", "4e", 0.233, 0.5009, 0.8675], ["W", "4e", 0.3161, 0.7403, 0.1677], ["W", "4e", 0.3324, 0.0122, 0.879], ["C", "4e", 0.0196, 0.1408, 0.851], ["C", "4e", 0.3704, 0.6879, 0.5149], ["C", "4e", 0.4708, 0.0238, 0.7428]], "relaxed_in": "r²SCAN", "starting_structure": "a guess, made by putting other elements into another crystal's structure, and relaxing or resizing it with learned potentials"}, "values": {"mean_charges_e": {"La": 1.42, "W": 1.11, "C": -1.69}, "charges_of_unlike_sites_e": {"W1": 1.07, "W2": 1.15, "C1": -1.68, "C2": -1.66, "C3": -1.72}, "mean_basin_volumes_Å3": {"La": 21.1, "W": 15.9, "C": 13.6}}, "ground_state": {"method": "r²SCAN", "program": "our DFT code", "energy_above_hull_meV_per_atom": 0, "magnetic_order": "none"}, "run_times": {"this_property": ["Our DFT code, r²SCAN single point with Bader charges (28 atoms, 210 k-points): 32 s on 16 vCPUs (AMD EPYC)."]}}